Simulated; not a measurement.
{"title": "Diffusion of Cr through ZrB₂, as an interstitial", "series": ["Cr in conducting borides, oxides and phosphides, between the sites", "Guests in ZrB₂, between the sites"], "method": "Plane-wave PAW DFT in our DFT code, in a neutral periodic cell of the ideal crystal, of fixed size, at 0 K, with no zero-point energy or spin–orbit coupling. The learned potential PET-OMat-S 1.0 proposed starting structures, and gives none of the values. r²SCAN relaxed them with quicker settings: a 2×2×2 k-mesh, a smearing of 0.2 eV, coarser grids, larger cores for a host's late metals, and plane waves that fade out around 390 eV. r²SCAN's energies are single points at those structures, on a 5×5×5 mesh (interpolated from a coarser one) with that cutoff at 510 eV and a search for lower electronic and magnetic states, and are extrapolated from a smearing of 0.1 eV to none. PBEsol, RPBE and optB86b-vdW gave single points on the coarse mesh, with spin only where r²SCAN has moments and with those structures stretched to each one's own lattice, and take r²SCAN's correction for the mesh.", "search": "The potential found 11 forms and tried 65 paths between them. r²SCAN then made 20 relaxations, screened the saddles that could matter by single points, and made 9 climbing-image elastic bands, from bent starts. No saddle's vibrations were calculated. The search lets the guest push out a host atom that stays near, but adds no other defect to the ideal crystal. This is diffusion through the perfect lattice, while in a real film grain boundaries are often much faster.", "definitions": "The migration barrier is the highest saddle of the lowest path found on which the guest can travel without end, over the defect's lowest form. The highest saddle over the guest's own element is the solution energy plus the barrier. The guest comes from body-centred cubic Cr, begun antiferromagnetic, whose atoms' moments, in μB, are 2.5 in r²SCAN, 0.0 in PBEsol, 1.4 in RPBE and 0.8 in optB86b-vdW. A relaxation volume is by how much the defect would swell the crystal at a fixed shape (which the bulk modulus also assumes), and directions are on the conventional cell's three axes.", "known_errors": "Interstitials' barriers in compounds haven't been checked against measurements. In tests, a final mesh 1.6 times as dense moved 9 barriers by 0.01 eV on average (0.4% of their size, and 0.03 eV at most), and 21 vacancies' formation energies by 0.03 eV on average (1.4% of their size, and 0.13 eV at most). Cells of twice the size moved 14 barriers by 0.09 eV on average (3.0% of their size, and 0.39 eV at most), and 12 vacancies' formation energies by 0.07 eV on average (2.3% of their size, and 0.29 eV at most). VASP in our DFT code's place moved 7 barriers by 0.01 eV on average (0.3% of their size, and 0.02 eV at most), and 4 vacancies' formation energies by 0.01 eV on average (0.3% of their size, and 0.02 eV at most). The search can miss a lower path or form. Of 53 routes that a test searched again, twice as hard and with other potentials, 4 ended with a saddle or a resting form over 0.1 eV lower, and 2 with one that much higher, by up to 23% of the barrier. ", "host": {"name": "ZrB₂", "structure": "AlB₂ type", "space_group": "P6/mmm (191)", "r²SCAN lattice constants, Å": [3.168, 3.168, 3.551], "r²SCAN bulk modulus, GPa": 243, "supercell": "192 sites, at least 12.67 Å from their images", "formation energy, eV per atom": {"r²SCAN": -1.07, "PBEsol": -1.08, "RPBE": -1.0, "optB86b-vdW": -1.05}, "r²SCAN mean Bader charges, e": {"Zr": 1.65, "B": -0.83}, "r²SCAN chemical potentials, in eV from the pure elements'": {"Zr-rich": {"Zr": 0.0, "B": -1.6}, "B-rich": {"Zr": -3.2, "B": 0.0}}}, "values": {"migration barrier, eV": {"r²SCAN": 1.53, "PBEsol": 0.88, "RPBE": 1.36, "optB86b-vdW": 1.07}, "solution energy, eV": {"r²SCAN": 9.31, "PBEsol": 9.56, "RPBE": 9.03, "optB86b-vdW": 9.26}, "highest saddle over the guest's own element, eV": {"r²SCAN": 10.84, "PBEsol": 10.44, "RPBE": 10.39, "optB86b-vdW": 10.33}, "directions": "That barrier is for travel in all three dimensions.", "with the guest never resting on a host atom's site": {"lowest such form over the lowest of all, eV": {"r²SCAN": 0.52, "PBEsol": 0.04, "RPBE": 0.41, "optB86b-vdW": 0.21}, "migration barrier from that form, eV": {"r²SCAN": 1.02, "PBEsol": 0.83, "RPBE": 0.96, "optB86b-vdW": 0.86}}, "agreement": "r²SCAN, PBEsol, RPBE and optB86b-vdW put the migration barrier from 0.88 to 1.53 eV, a spread of 42% of r²SCAN's value."}, "rates": {"about": "Each is log₁₀ of a rate in s⁻¹, as ν exp(−E/kT) with that functional's energy. ν is 5.7 THz, the frequency in a sine-shaped well of the limiting hop's r²SCAN height, length and mass. That leaves out the entropy and the number of equivalent hops, which can add two or more decades, and an error of 0.1 eV is 0.75 decades at 400 °C.", "one interstitial's passages over the highest saddle": {"100 °C": {"r²SCAN": -8.0, "PBEsol": 0.9, "RPBE": -5.7, "optB86b-vdW": -1.7}, "400 °C": {"r²SCAN": 1.3, "PBEsol": 6.2, "RPBE": 2.5, "optB86b-vdW": 4.7}, "800 °C": {"r²SCAN": 5.5, "PBEsol": 8.6, "RPBE": 6.3, "optB86b-vdW": 7.7}}}, "the lowest form, in r²SCAN": {"form": "The guest is on a site of B, 0.1 Å from its centre. Empty or shared site: B (1.7 Å from the guest). An atom of B (2.0 Å from the guest) lies off the sites, 1.48 Å from an atom of B. An atom of B (2.0 Å from the guest) lies off the sites, 1.48 Å from an atom of B.", "guest's nearest atoms' distances, Å": {"B": [1.99, 1.99, 2.05, 2.05]}, "guest's moment, μB": 2.23, "relaxation volume, Å³": 25.4, "atoms around the guest (x y z from it, Å)": "B 1.23 -1.56 0.00; B 1.97 -0.29 0.00; B -1.81 -0.96 0.00; B -0.07 2.05 0.00; Zr -0.15 -1.88 -1.85; Zr -1.68 0.97 -1.79; Zr 1.55 1.07 1.85; Zr -1.68 0.97 1.79; Zr -0.15 -1.88 1.85; Zr 1.55 1.07 -1.85; B -1.72 -2.76 0.00; B 1.53 2.87 0.00; B -3.29 0.02 0.00; B -1.66 2.84 0.00; B 1.46 -3.07 0.00; B 3.39 0.27 0.00"}, "the highest saddle, in r²SCAN": {"on a hop in which": "the guest moves 1.18 Å", "guest's nearest atoms' distances, Å": {"B": [1.9, 2.02, 2.28, 2.4, 2.41], "Zr": [1.96, 2.22]}, "guest's Bader charge, e": 0.12, "guest's Bader volume, Å³": 9.6, "guest's moment, μB": 0.59, "relaxation volume, Å³": 18.7, "atoms around the guest (x y z from it, Å)": "B -0.87 0.09 -1.69; Zr 1.25 1.39 0.58; B 0.95 -0.95 -1.52; Zr -0.83 -2.00 0.47; B -0.72 0.09 2.16; B -0.69 1.86 -1.35; B 0.86 -0.80 2.11; Zr -2.35 0.98 0.43; B 2.48 0.09 -1.38; B -2.33 -0.86 -1.42; Zr 2.43 -1.71 0.39; B -0.69 1.94 2.22; B 0.88 -2.72 -1.42; B 0.91 2.85 -1.39; B -2.32 -0.86 2.22; B 2.52 0.11 2.24; Zr 0.88 0.98 -3.15; B 2.51 1.94 -1.42"}, "path": {"about": "Energies here are r²SCAN's with the quicker settings, over form A, which is the lowest with the final ones. These hops can be repeated without end, and each round advances the guest by 1.58 Å along [1 0 0] on average.", "forms": {"A": {"energy, eV": 0.0, "form": "The guest is on a site of B, 0.1 Å from its centre. Empty or shared site: B (1.7 Å from the guest). An atom of B (2.0 Å from the guest) lies off the sites, 1.48 Å from an atom of B. An atom of B (2.0 Å from the guest) lies off the sites, 1.48 Å from an atom of B."}, "B": {"energy, eV": 1.1, "form": "The guest lies off the sites, 1.25 Å from the nearest."}, "C": {"energy, eV": 1.29, "form": "The guest lies off the sites, 1.31 Å from the nearest."}}, "hops": [{"from": "B", "to": "C", "in which": "the guest moves 1.18 Å", "top, eV": 1.58}, {"from": "C", "to": "B", "in which": "the guest moves 1.18 Å", "top, eV": 1.58}]}, "run_times": ["r²SCAN relaxation of the perfect supercell, in our DFT code (192 atoms): 78 s on 16 vCPUs (AMD EPYC).", "r²SCAN single points at the full cutoff, on the fine mesh with a search for lower electronic states, and on the coarse mesh, in our DFT code (192 atoms): 568 s on 32 vCPUs (AMD EPYC).", "single points in PBEsol, RPBE, optB86b-vdW, in our DFT code (192 atoms): 308 s on 8 vCPUs (AMD EPYC).", "relaxations of a reference crystal or molecule in each functional, in our DFT code, 8 runs (2 to 36 atoms): 7 to 52 s each on 8 vCPUs (AMD EPYC).", "a search for forms and paths with the learned potential PET-OMat-S 1.0, which only proposes structures (193 atoms): 1,152 s on 8 vCPUs (Intel Xeon).", "a stretch of the search for the lowest path, which is many r²SCAN relaxations and elastic bands, in our DFT code (193 atoms): 1,202 s on one H100.", "r²SCAN single points at the full cutoff, on the fine mesh with a search for lower electronic states, and on the coarse mesh, in our DFT code, 4 runs (193 atoms): 31 to 69 s each on one H100.", "single points in PBEsol, RPBE, optB86b-vdW, in our DFT code (193 atoms): 123 s on one H100."]}